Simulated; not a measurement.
{"material": "Pnma Sr₃SiO(010) on Pna2₁ MgSiN₂(010)", "family": "junctions of semiconductors and insulators", "design": {"substrate": "MgSiN2", "film": "Sr3SiO", "fit": 1}, "method": "One abrupt interface between two stoichiometric slabs in vacuum, at 0 K, with the film strained to the substrate. Indices are on the axes of each space group's standard setting. Each crystal was relaxed beforehand in r²SCAN+rVV10 in VASP. The learned potential PET-MAD ranked its faces and endings, and with D3 chose the arrangement, and but for magnetic metals and some other magnets set the film's thinning and inner displacements and each slab's far face, which DFT holds as they are. r²SCAN+rVV10 in our DFT code (PAW, 480 eV, dipole correction) relaxed up to 6 Å on each side of the interface, and the same atoms of each slab alone, for up to three pairs of endings. The values are those of the pair with the highest work of separation less the cost of its two cuts, which is the potential's less what the bare slabs gain in DFT. Band edges are those of the unstrained bulk crystals in HSE06, plus any spin–orbit shift from r²SCAN in VASP, lined up by the atoms' potentials in each slab's middle, and followed to the interface along any field there.", "check_against_measurements": {"summary": "The valence offsets were compared with published measurements on 103 pairs, whatever face was measured, and the conduction offsets on 40, many of them derived from measured gaps. They were 0.91 and 0.93 eV off (root mean square). Half of the valence offsets were within 0.38 eV, but 19 missed by over 1 eV, and the worst by 3.9 eV. Sorted afterwards, those with a face that is said to be made neutral by a partly filled plane, or with a warning of a field, did no better than predicting no change, and those with a gap of over 6 eV were about 1.2 eV off. The work and the dipole are unchecked. About a fifth of the library was added after this comparison: most of its magnets, ordered alloys and semimetals, every crystal of over 24 atoms, and those with Pr, Nd or a noble gas.", "properties": {"valence offset": {"bar": "missed, with a mean error in a change of 0.92 eV, against a bar of 0.35 and 1.76 for predicting no change", "least_change_taken_as_resolved": "0.95 eV"}, "conduction offset": {"bar": "missed, with a mean error in a change of 0.70 eV, against a bar of 0.35 and 1.42 for predicting no change", "least_change_taken_as_resolved": "0.95 eV"}}}, "warnings": ["Nothing tests how far the two crystals would react in time, or whether this interface could be grown. Other faces, endings or oxygen contents can give very different values."], "caution": "Some of these results are doubtful; see the notes after them.", "substrate": {"formula": "MgSiN2", "space_group": "Pna2_1", "lattice_lengths_A": [5.261, 6.445, 4.974], "face": "(010)", "cells_in_the_ending": 1, "outer_planes_before_relaxing": "MgSiN, N at 0.4 Å, MgSiN at 1.7 Å, N at 2.0 Å", "on_the_relaxed_bare_face": "each element's outermost atom lies at a depth of 0.0 Å for N, 0.2 Å for Mg and 0.5 Å for Si", "hse06_gap_eV": 5.59, "r2scan_rvv10_gap_without_spin_orbit_coupling_eV": 4.77, "spin_orbit_coupling_included": false, "bare_ionisation_energy_eV": 6.52, "bare_electron_affinity_eV": 0.94}, "film": {"formula": "Sr3SiO", "space_group": "Pnma", "lattice_lengths_A": [7.107, 10.057, 7.12], "face": "(010)", "cells_in_the_ending": 1, "outer_planes_before_relaxing": "Sr₂O, Sr₂Si₂ at 2.5 Å (the cut goes through a plane of Sr₄O₂, and leaves it partly filled, with Sr₂O)", "on_the_relaxed_bare_face": "each element's outermost atom lies at a depth of 0.0 Å for O, 0.1 Å for Sr and 2.3 Å for Si", "note": "The lattice lengths are the unstrained crystal's, and the bare levels the strained film's.", "hse06_gap_eV": 0.68, "r2scan_rvv10_gap_without_spin_orbit_coupling_eV": 0.47, "spin_orbit_coupling_included": true, "bare_ionisation_energy_eV": 2.35, "bare_electron_affinity_eV": 1.66}, "fit": "1 cell of Sr₃SiO(010) on 2 of MgSiN₂(010), with [100] along [101], in 52.3 Å² and 146 atoms; the film is strained by +4.6% and −1.1% in the plane and −0.8% along its normal", "values": {"valence_offset_eV": 3.19, "conduction_offset_eV": -1.71, "work_of_separation_J_per_m2": 1.6, "shortest_distance_across_A": 1.67, "interface_dipole_eV": -0.99, "alignment": "straddling (type I), with the lower conduction edge in Sr₃SiO and the higher valence edge in Sr₃SiO"}, "standard_errors": {}, "definitions": {"valence_offset_eV": "The film's valence edge less the substrate's.", "conduction_offset_eV": "The film's conduction edge less the substrate's.", "work_of_separation_J_per_m2": "The energy to part the interface into two relaxed slabs, with the film still strained.", "shortest_distance_across_A": "The shortest distance between an atom of the substrate and one of the film.", "interface_dipole_eV": "How far joining raises the film's levels against the substrate's, from where a common vacuum level puts them."}, "search": ["the learned potential PET-MAD, with D3's dispersion, relaxed 64 placings of 2 pairs of endings, and has a work of separation of 1.54 J/m² for this one", "MgSiN₂ ends, before relaxing and in one cell of its face, in MgSiN, N at 0.4 Å, MgSiN at 1.7 Å, N at 2.0 Å", "Sr₃SiO ends, before relaxing and in one cell of its face, in Sr₂O, Sr₂Si₂ at 2.5 Å (the cut goes through a plane of Sr₄O₂, and leaves it partly filled, with Sr₂O)"], "other_endings": ["in the same DFT with MgSiN₂ ending in another arrangement of the same planes, which ranks 0.21 J/m² behind: valence offset +3.08 eV, conduction offset −1.83 eV, dipole −1.08 eV and work of separation 1.57 J/m², with a bare ionisation energy of 6.50 eV for MgSiN₂ and O–Si nearest across (its joined cell's furthest atom, of Sr, moved 1.41 Å; less sure, for states deep in a bare slab's gap, a rearranged joined cell and the start of a reaction or of mixing)"], "bonding": "shortest distance across 1.67 Å (O–Si, the film's atom first); contacts within 1.17 times their covalent radii and 0.7 Å of both atoms' shortest: O–Si 1.9 per nm² at 1.67 Å, Sr–N 5.7 per nm² at 2.48–2.66 Å", "structure": {"cell_A": [[4.974, 5.261, 0.0], [-4.974, 5.261, 0.0], [0.0, 0.0, 57.6]], "symbols": "N Si Mg N N Mg Si N N Si Mg N N Mg Si N N Si Mg N N Mg Si N N Si Mg N N Mg Si N N Si Mg N N Mg Si N N Si Mg N N Mg Si N N Si Mg N N Mg Si N N Si Mg N N Mg Si N N Si Mg N N Mg Si N N Si Mg N N Mg Si N N Si Mg N N Mg Si N N Si Mg N N Mg Si N O Sr Sr Sr Sr Si Si Sr Sr O O Sr Sr Sr Sr Si Si Sr Sr O O Sr Sr Sr Sr Si Si Sr Sr O O Sr Sr Sr Sr Si Si Sr Sr O O Sr Sr Sr Sr Si Si Sr Sr O", "substrate_atoms": 96, "positions_from_the_learned_potential_A": [[-2.08, 7.36, 6.71], [-2.63, 5.91, 7.21], [-0.06, 7.43, 6.87], [-4.25, 5.53, 7.11], [3.2, 4.99, 8.34], [2.48, 3.12, 8.45], [-0.04, 10.15, 8.51], [0.38, 3.2, 8.69], [0.38, 0.57, 9.93], [-0.07, 7.53, 10.11], [-2.48, 5.71, 10.17], [-1.79, 7.65, 10.3], [0.7, 2.89, 11.53], [-0.0, 10.08, 11.71], [2.42, 3.0, 11.73], [2.87, 4.69, 11.92], [-2.1, 7.32, 13.14], [-2.55, 5.63, 13.34], [-0.0, 7.45, 13.35], [-4.28, 5.52, 13.53], [3.18, 5.0, 14.76], [2.48, 3.07, 14.94], [-0.06, 10.15, 14.95], [0.38, 3.2, 15.15], [0.38, 0.57, 16.37], [-0.06, 7.52, 16.56], [-2.49, 5.7, 16.57], [-1.79, 7.63, 16.75], [0.69, 2.89, 17.98], [-0.0, 10.08, 18.16], [2.42, 3.0, 18.18], [2.87, 4.69, 18.37], [-2.1, 7.32, 19.59], [-2.55, 5.63, 19.77], [0.0, 7.45, 19.79], [-4.28, 5.52, 19.98], [3.17, 5.02, 21.22], [2.49, 3.08, 21.31], [-0.08, 10.16, 21.4], [0.39, 3.2, 21.58], [0.35, 0.6, 22.82], [-0.03, 7.49, 23.01], [-2.57, 5.71, 22.99], [-1.78, 7.58, 23.16], [0.73, 3.0, 24.4], [0.14, 9.96, 24.57], [2.38, 3.29, 24.24], [3.03, 4.69, 24.78], [2.89, 7.36, 6.71], [2.35, 5.91, 7.21], [-0.06, 2.17, 6.87], [0.72, 5.53, 7.11], [-1.77, 4.99, 8.34], [-2.5, 3.12, 8.45], [-0.04, 4.89, 8.51], [0.38, 8.46, 8.69], [0.38, 5.84, 9.93], [-0.07, 2.27, 10.11], [2.49, 5.71, 10.17], [-1.79, 2.39, 10.3], [0.7, 8.15, 11.53], [-0.0, 4.82, 11.71], [-2.55, 3.0, 11.73], [-2.1, 4.69, 11.92], [2.87, 7.32, 13.14], [2.42, 5.63, 13.34], [-0.0, 2.19, 13.35], [0.69, 5.52, 13.53], [-1.79, 5.0, 14.76], [-2.49, 3.07, 14.94], [-0.06, 4.89, 14.95], [0.38, 8.46, 15.15], [0.38, 5.83, 16.37], [-0.06, 2.26, 16.56], [2.48, 5.7, 16.57], [-1.79, 2.37, 16.75], [0.69, 8.15, 17.98], [-0.0, 4.82, 18.16], [-2.55, 3.0, 18.18], [-2.1, 4.69, 18.37], [2.87, 7.32, 19.59], [2.42, 5.64, 19.77], [-0.01, 2.18, 19.78], [0.7, 5.52, 19.97], [-1.79, 5.01, 21.2], [-2.49, 3.09, 21.36], [-0.07, 4.89, 21.38], [0.38, 8.48, 21.61], [0.37, 5.81, 22.8], [-0.07, 2.28, 22.99], [2.5, 5.79, 23.05], [-1.77, 2.43, 23.21], [0.72, 8.0, 24.45], [-0.3, 4.91, 24.54], [-2.58, 3.08, 24.59], [-2.37, 4.78, 24.79], [-1.84, 2.47, 50.89], [3.1, 5.54, 50.64], [0.22, 3.14, 50.77], [-1.76, 7.35, 48.67], [-2.74, 3.16, 48.87], [-4.48, 5.72, 48.64], [0.62, 5.37, 48.55], [0.37, 2.96, 46.54], [3.18, 5.3, 46.51], [-2.04, 7.87, 46.2], [-2.12, 2.71, 46.14], [0.42, 7.55, 45.83], [-2.38, 5.25, 45.85], [2.63, 2.98, 43.68], [-1.76, 2.37, 43.68], [-4.68, 5.13, 43.68], [0.31, 5.19, 43.68], [-2.34, 5.27, 41.47], [0.4, 7.62, 41.5], [-2.09, 2.64, 41.18], [-2.09, 7.9, 41.18], [3.13, 5.27, 40.91], [0.4, 2.92, 40.88], [-1.83, 7.56, 38.69], [-2.42, 2.91, 38.69], [-4.48, 5.41, 38.69], [0.48, 5.34, 38.69], [0.39, 2.92, 36.51], [3.13, 5.27, 36.48], [-2.09, 7.9, 36.2], [-2.09, 2.64, 36.2], [0.4, 7.62, 35.89], [-2.34, 5.27, 35.91], [2.63, 2.98, 33.7], [-1.76, 2.37, 33.7], [-4.68, 5.13, 33.7], [0.31, 5.19, 33.7], [-2.04, 5.22, 31.4], [0.4, 8.14, 31.47], [-2.17, 2.59, 31.39], [-2.12, 7.84, 31.12], [2.52, 5.36, 30.95], [0.24, 2.46, 30.78], [-1.49, 7.73, 28.76], [-2.57, 4.36, 27.35], [-0.01, 10.5, 28.84], [0.08, 4.97, 28.78], [0.25, 2.38, 26.83], [2.38, 5.68, 26.94], [-1.96, 2.45, 26.01]], "relaxed_positions_A": [[-2.08, 7.36, 6.71], [-2.63, 5.91, 7.21], [-0.06, 7.43, 6.87], [-4.25, 5.53, 7.11], [3.2, 4.99, 8.34], [2.48, 3.12, 8.45], [-0.04, 10.15, 8.51], [0.38, 3.2, 8.69], [0.38, 0.57, 9.93], [-0.07, 7.53, 10.11], [-2.48, 5.71, 10.17], [-1.79, 7.65, 10.3], [0.7, 2.89, 11.53], [-0.0, 10.08, 11.71], [2.42, 3.0, 11.73], [2.87, 4.69, 11.92], [-2.1, 7.32, 13.14], [-2.55, 5.63, 13.34], [-0.0, 7.45, 13.35], [-4.28, 5.52, 13.53], [3.18, 5.0, 14.76], [2.48, 3.07, 14.94], [-0.06, 10.15, 14.95], [0.38, 3.2, 15.15], [0.38, 0.57, 16.37], [-0.06, 7.52, 16.56], [-2.49, 5.7, 16.57], [-1.79, 7.63, 16.75], [0.69, 2.89, 17.98], [-0.0, 10.08, 18.16], [2.42, 3.0, 18.18], [2.87, 4.69, 18.37], [-2.1, 7.32, 19.59], [-2.55, 5.63, 19.78], [0.0, 7.45, 19.81], [-4.28, 5.51, 19.98], [3.17, 5.02, 21.22], [2.49, 3.08, 21.33], [-0.07, 10.16, 21.42], [0.4, 3.2, 21.58], [0.36, 0.59, 22.83], [-0.02, 7.49, 23.03], [-2.56, 5.7, 23.02], [-1.78, 7.58, 23.15], [0.73, 3.0, 24.4], [0.16, 9.97, 24.65], [2.38, 3.28, 24.24], [3.03, 4.68, 24.8], [2.89, 7.36, 6.71], [2.35, 5.91, 7.21], [-0.06, 2.17, 6.87], [0.72, 5.53, 7.11], [-1.77, 4.99, 8.34], [-2.5, 3.12, 8.45], [-0.04, 4.89, 8.51], [0.38, 8.46, 8.69], [0.38, 5.84, 9.93], [-0.07, 2.27, 10.11], [2.49, 5.71, 10.17], [-1.79, 2.39, 10.3], [0.7, 8.15, 11.53], [-0.0, 4.82, 11.71], [-2.55, 3.0, 11.73], [-2.1, 4.69, 11.92], [2.87, 7.32, 13.14], [2.42, 5.63, 13.34], [-0.0, 2.19, 13.35], [0.69, 5.52, 13.53], [-1.79, 5.0, 14.76], [-2.49, 3.07, 14.94], [-0.06, 4.89, 14.95], [0.38, 8.46, 15.15], [0.38, 5.83, 16.37], [-0.06, 2.26, 16.56], [2.48, 5.7, 16.57], [-1.79, 2.37, 16.75], [0.69, 8.15, 17.98], [-0.0, 4.82, 18.16], [-2.55, 3.0, 18.18], [-2.1, 4.69, 18.37], [2.87, 7.32, 19.59], [2.42, 5.63, 19.79], [-0.01, 2.18, 19.8], [0.69, 5.52, 19.98], [-1.79, 5.01, 21.21], [-2.49, 3.08, 21.39], [-0.06, 4.88, 21.4], [0.38, 8.47, 21.61], [0.38, 5.8, 22.82], [-0.06, 2.28, 23.0], [2.51, 5.78, 23.08], [-1.76, 2.42, 23.21], [0.73, 8.01, 24.46], [-0.26, 4.96, 24.65], [-2.56, 3.09, 24.61], [-2.35, 4.78, 24.82], [-1.77, 2.51, 50.91], [3.16, 5.59, 50.66], [0.29, 3.18, 50.79], [-1.69, 7.39, 48.69], [-2.67, 3.2, 48.89], [-4.41, 5.77, 48.66], [0.68, 5.42, 48.58], [0.44, 3.01, 46.57], [3.25, 5.34, 46.54], [-1.97, 7.92, 46.22], [-2.06, 2.76, 46.16], [0.49, 7.6, 45.85], [-2.31, 5.29, 45.87], [2.7, 3.03, 43.7], [-1.69, 2.42, 43.7], [-4.61, 5.18, 43.7], [0.38, 5.24, 43.7], [-2.27, 5.31, 41.49], [0.46, 7.66, 41.52], [-2.02, 2.68, 41.21], [-2.03, 7.95, 41.21], [3.2, 5.32, 40.93], [0.46, 2.97, 40.9], [-1.77, 7.6, 38.71], [-2.36, 2.95, 38.71], [-4.41, 5.45, 38.71], [0.54, 5.39, 38.71], [0.46, 2.96, 36.53], [3.2, 5.32, 36.5], [-2.02, 7.95, 36.22], [-2.03, 2.68, 36.22], [0.46, 7.66, 35.91], [-2.27, 5.31, 35.94], [2.7, 3.03, 33.72], [-1.69, 2.42, 33.72], [-4.61, 5.18, 33.72], [0.38, 5.24, 33.72], [-2.0, 5.25, 31.46], [0.48, 8.14, 31.54], [-2.09, 2.63, 31.42], [-2.04, 7.89, 31.15], [2.64, 5.41, 31.02], [0.31, 2.54, 30.83], [-1.43, 7.76, 28.81], [-2.53, 4.31, 27.42], [0.07, 10.58, 28.87], [0.16, 5.01, 28.8], [0.32, 2.43, 26.86], [2.48, 5.68, 27.0], [-1.92, 2.43, 26.0]], "largest_force_eV_per_A": 0.021}, "notes_on_the_results": {"warnings": ["Alone, the slab of Sr₃SiO has states deep in its gap, as a face that isn't fully reconstructed does. Its bare levels, the dipole and the work may therefore be far from a real surface's, and so may the line-up where the crystals hardly bond.", "The joined cell has next to no gap in r²SCAN, so the offsets depend on how the states there are filled.", "The joined cell has rearranged, moving an atom of Sr in Sr₃SiO by 1.9 Å, and another search could end elsewhere.", "The crystals have begun to react or mix, and the values include that. These atoms have lost at least half of their shortest bonds to their own crystal, and are bonded to the other: 1 Sr of Sr₃SiO (from O to N)."]}, "run_times": ["structure search with the learned potential PET-MAD and D3 (146 atoms): 517 s on 16 vCPUs (AMD EPYC).", "r²SCAN+rVV10 potentials and edges of a bulk crystal in our DFT code, 2 runs (16 to 20 atoms): 6 to 8 s each on 16 vCPUs (AMD EPYC).", "HSE06 band edges of a bulk crystal in our DFT code (16 atoms): 16 s on 16 vCPUs (AMD EPYC).", "HSE06 band edges of a bulk crystal in our DFT code (20 atoms): 11 s on 60 vCPUs (AMD EPYC).", "r²SCAN+rVV10 relaxation of a slab in our DFT code, 5 runs (50 to 146 atoms): 47 to 489 s each on 16 vCPUs (Intel Xeon).", "r²SCAN+rVV10 single point of a slab in our DFT code, 5 runs (50 to 146 atoms): 38 to 169 s each on 16 vCPUs (AMD EPYC, Intel Xeon)."]}